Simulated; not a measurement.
{"formula": "NpSbSe4", "space_group": "C2/m", "property": "plasma frequency and Fermi velocity", "method": {"name": "r²SCAN+rVV10", "program": "The DFT code and BoltzTraP2 26.3.1", "known_error": "In our tests on 28 metals, its plasma frequencies missed the measured ones by 13% in the median and were mostly too high, most of all in the magnets Fe and FeSn, at 1.7 and 2.6 times the measured."}, "notes": ["BoltzTraP2 interpolated the bands from 3692 irreducible k-points. The sums over the Fermi surface are at 300 K, without spin–orbit coupling. The plasma frequency is Drude's, unscreened. All electrons are taken to have one mean free path λ, which isn't calculated. Correlations that make electrons heavier are left out.", "In reality an actinide's 5f bands are much changed by spin–orbit coupling and by correlation, which are left out, so these figures are only a rough guide wherever those bands reach the Fermi level.", "These are the figures of the magnetic order that is given, and can change much with that order.", "The remaining notes are on the crystal's structure and ground state.", "A partly filled 5f shell has several states in r²SCAN, and a calculation can end in one that is up to 0.1 eV per atom above the lowest, with another gap and another ranking of the magnetic orders.", "The ground state's moments on neptunium are the spins alone, without the orbital moments that spin–orbit coupling brings. The real moments on neptunium, and their order, may be quite different, or they may vanish.", "r²SCAN puts the filled 5f levels of neptunium too high and the empty ones too low, which can close a gap.", "r²SCAN+rVV10 can give a metal moments that are too large, or that the real one lacks, and can choose the wrong order."], "structure": {"cell": {"a": 14.269, "b": 4.013, "c": 6.987, "beta": 120.11}, "sites": [["Np", "2a", 0, 0, 0], ["Sb", "2d", 0, 0.5, 0.5], ["Se", "4i", 0.129, 0, 0.7977], ["Se", "4i", 0.3738, 0, 0.6988]], "relaxed_in": "r²SCAN+rVV10", "starting_structure": "a guess, made by putting other elements into a known structure and scaling its cell"}, "values": {"plasma_frequency_eV": 2.06, "rms_fermi_velocity_1e5_m_per_s": 3.11, "resistivity_times_mean_free_path_1e-16_ohm_m2": 40.6, "lowest_plasma_frequency_eV": 1.0, "highest_plasma_frequency_eV": 2.43, "resistivity_times_mean_free_path_along_best_axis_1e-16_ohm_m2": 30.4, "resistivity_times_mean_free_path_along_worst_axis_1e-16_ohm_m2": 119}, "ground_state": {"method": "r²SCAN+rVV10", "program": "dft", "energy_above_hull_meV_per_atom": 135, "magnetic_order": "antiferromagnetic"}, "notes_on_the_results": {"notes": ["The plasma frequency is 2.43 eV along b, 2.41 at 7° from c and 1.00 at 7° from the normal to the bc plane, with a root mean square of 2.06. On their own k-mesh, these sums have 0.48 states per eV and atom at the Fermi level.", "The resistivity times λ is 30.4 × 10⁻¹⁶ Ω m² at 4° from c, 30.7 along b and 119 at 4° from the normal to the bc plane, with a harmonic mean of 40.6."]}, "run_times": {"this_property": ["r²SCAN+rVV10 single point with band energies, 15 runs (12 atoms, 288 k-points, spin-polarised): from 3.4 min (bands at 320 k-points) to 16 min (bands at 616 k-points) on 16 vCPUs, summing to 2.6 h.", "BoltzTraP2, band interpolation and Boltzmann transport, 4 runs (12 atoms, 6 bands): from 2 s (64 irreducible k-points) to 9 s (1,265 irreducible k-points) on 4 vCPUs, summing to 18 s.", "BoltzTraP2, band interpolation and Boltzmann transport (12 atoms, 6 bands, 3,692 irreducible k-points): 50 s on 32 vCPUs (AMD EPYC).", "Together these used 42 vCPU-hours."]}}